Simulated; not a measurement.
{"formula": "Ta2Mn3Al", "space_group": "P6_3/mmc", "property": "orbital make-up of the electronic states", "method": {"name": "r²SCAN, with Löwdin's projections of the states", "program": "our DFT code", "known_error": "In our tests on 61 crystals, our DFT code and VASP agreed within 0.05 eV on a centre and 1 point on a share nine times in ten, but another choice of orbitals often changes a share by 10 to 60% of itself, and typically moves a centre by 0.1 eV, or by 0.3 for an early metal's d and 0.7 for a metal's p."}, "notes": ["Our DFT code projects the states on free atoms' orbitals, made orthogonal by Löwdin's method, and our own script averages over energy, so counts and shares are approximate.", "A shell's centre is the mean energy of the middle 80% of its filled states, over all its element's atoms, and its marks are the means around their 10% and 90% points. Its count includes its share of the bonds, so a formally empty shell has one too.", "Energies are from the Fermi level, and states are counted down to −12 eV, or −17 for Ta 5d and Al 3p. A shell may have gaps between its marks, so its centre is a mean and needn't be a level. Weight in a distant band can pull a mark far out, and the centre too.", "Densities of states are of both spins, and are converged to about 5%, except beside narrow peaks and in dips. Those at the Fermi level are averaged over about 0.1 eV, so beside a steep edge they take in its tail.", "The rest of the states lies in shells that aren't named, such as most elements' outer s, or in no orbital, as between the atoms. Most metals' empty p shells aren't projected on, so their neighbours' counts and shares take in part of that weight.", "These states are calculated without spin–orbit coupling, which would split Ta 5d.", "The remaining notes are on the crystal's structure and ground state.", "r²SCAN can give a metal moments that are too large, or that the real one lacks, and can choose the wrong order."], "caution": "The crystal's structure or ground state is in some doubt; see the notes after the results.", "values": {"filled_shells": {"Ta 5d": {"electrons_per_atom": 4.1, "centre_eV": -2.17, "lower_mark_eV": -4.7, "upper_mark_eV": -0.5}, "Mn 3d": {"electrons_per_atom": 5.7, "centre_eV": -2.65, "lower_mark_eV": -4.3, "upper_mark_eV": -0.8}, "Al 3p": {"electrons_per_atom": 2.6, "centre_eV": -3.38, "lower_mark_eV": -5.9, "upper_mark_eV": -0.9}}, "states_at_the_fermi_level_per_eV_per_atom": 0.49, "mean_states_per_eV_per_atom_in_ranges_from_the_fermi_level": {"−1.5 to 0 eV": 0.94, "−0.3 to 0 eV": 0.61, "0 to 0.3 eV": 0.59, "0 to 1.5 eV": 0.98}, "shares_at_the_fermi_level_percent": {"Mn 3d": 48, "Ta 5d": 36, "Al 3p": 4, "the rest": 11}, "states_at_the_fermi_level_per_eV_per_atom_of_its_element": {"Ta 5d": 0.53, "Mn 3d": 0.48, "Al 3p": 0.12}}, "structure": {"cell": {"a": 4.94, "c": 8.157}, "sites": [["Ta", "4f", "1/3", "2/3", 0.0657], ["Mn", "6h", 0.8277, 0.6554, 0.25], ["Al", "2a", 0, 0, 0]], "relaxed_in": "r²SCAN", "starting_structure": "a guess, made by putting other elements into another crystal's structure, and relaxing or resizing it with learned potentials"}, "ground_state": {"method": "r²SCAN", "program": "our DFT code", "energy_above_hull_meV_per_atom": 0, "magnetic_order": "antiferromagnetic"}, "notes_on_the_results": {"notes": ["Within 1.5 eV of the Fermi level the density of states, per eV and atom and averaged over about 0.1 eV, is highest (1.40) at +0.85 eV. Within 1.5 eV of the Fermi level it is lowest (0.48) at +0.05 eV.", "The remaining notes are on the crystal's structure and ground state.", "A non-collinear magnetic order, of which none was calculated, is likely to be lower.", "In its magnetic order, a distortion strains the crystal by up to 1.6% and shifts atoms by up to 0.04 Å, which is averaged out in the structure that is given."]}, "run_times": {"this_property": ["Our DFT code, r²SCAN single point with density of states (12 atoms, 320 k-points, 1,800-point k-mesh for the density of states, spin-polarised): 2.2 min on 16 vCPUs (AMD EPYC)."]}}